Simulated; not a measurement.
{"formula": "Hf8Pd3Cu", "space_group": "P4/mmm", "property": "plasma frequency and Fermi velocity", "method": {"name": "r²SCAN", "program": "The DFT code and BoltzTraP2 26.3.1", "known_error": "In our tests on 28 metals, its plasma frequencies missed the measured ones by 13% in the median and were mostly too high, most of all in the magnets Fe and FeSn, at 1.7 and 2.6 times the measured."}, "notes": ["BoltzTraP2 interpolated the bands from 240 irreducible k-points. The sums over the Fermi surface are at 300 K, without spin–orbit coupling. The plasma frequency is Drude's, unscreened. All electrons are taken to have one mean free path λ, which isn't calculated. Correlations that make electrons heavier are left out."], "values": {"plasma_frequency_eV": 3.75, "rms_fermi_velocity_1e5_m_per_s": 4.21, "resistivity_times_mean_free_path_1e-16_ohm_m2": 16.2, "lowest_plasma_frequency_eV": 2.51, "highest_plasma_frequency_eV": 4.23, "resistivity_times_mean_free_path_along_best_axis_1e-16_ohm_m2": 12.9, "resistivity_times_mean_free_path_along_worst_axis_1e-16_ohm_m2": 34.1}, "structure": {"cell": {"a": 3.238, "c": 21.878}, "sites": [["Hf", "2g", 0, 0, 0.1716], ["Hf", "2g", 0, 0, 0.3302], ["Hf", "2h", 0.5, 0.5, 0.0794], ["Hf", "2h", 0.5, 0.5, 0.4227], ["Pd", "1a", 0, 0, 0], ["Pd", "2h", 0.5, 0.5, 0.2511], ["Cu", "1b", 0, 0, 0.5]], "relaxed_in": "r²SCAN", "starting_structure": "a guess, made by putting other elements into another crystal's structure, and relaxing or resizing it with learned potentials"}, "ground_state": {"method": "r²SCAN", "program": "dft", "energy_above_hull_meV_per_atom": 4, "magnetic_order": "none"}, "notes_on_the_results": {"notes": ["The plasma frequency is 4.23 eV in the ab plane and 2.51 along c, with a root mean square of 3.75. On their own k-mesh, these sums have 0.58 states per eV and atom at the Fermi level.", "The resistivity times λ is 12.9 × 10⁻¹⁶ Ω m² in the ab plane and 34.1 along c, with a harmonic mean of 16.2."]}, "run_times": {"this_property": ["r²SCAN single point with band energies (12 atoms, 196 k-points, bands at 56 k-points): 57 s on 4 vCPUs (Intel Xeon).", "r²SCAN single point with band energies, 4 runs (12 atoms, 196 k-points): from 16 s (bands at 240 k-points) to 55 s (bands at 320 k-points) on 16 vCPUs (AMD EPYC), summing to 1.9 min.", "BoltzTraP2, band interpolation and Boltzmann transport, 3 runs (12 atoms): from 3 s (8 bands, 56 irreducible k-points) to 8 s (9 bands, 108 irreducible k-points) on 4 vCPUs (AMD EPYC), summing to 15 s.", "Together these used 35 vCPU-minutes."]}}